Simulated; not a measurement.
{"series": "The size of an interstitial Ga in crystals with a gap, at the charge +1", "what_changes": "the host", "about": "These values are gathered from the members' own records, and the series may have further members that aren't given here. A pair of members is compared in the methods that have both. The methods disagree on it if two put it in opposite orders, each by more than any stated margin, and it's otherwise too close to tell if one is within that margin. Signs are counted likewise. A percentage is null where the mean size is within the margin. Agreement between methods doesn't show that they're right.", "quantities": [{"quantity": "the relaxation volume with the Fermi level tied to the conduction band's edge, in Å³", "methods_and_checks": ["Plane-wave PAW DFT, from supercells' stresses, with each method on its own lattice. Against measurements, and as a share of their mean size, HSE06 missed the volumes of 12 dopants in Si, Ge, GaAs and diamond by 20% on average, the pressure shifts of 16 levels in Si, Ge, GaAs and InP by 19%, and the traceless dipoles of 6 defects in Si and diamond by 26%, with every clear sign right. Most of those levels' shifts are largely the band's own. No other host was checked, and so no oxide or nitride."], "members": [{"member": "crystalline InGaZnO4 with Ga and Zn ordered", "note": "The search met a lower arrangement of the same atoms, as another defect or with the host rebuilt, so this one is only metastable.", "HSE06": 29.6, "DD-r²SCAN": 28.1, "r²SCAN": 28.6}, {"member": "silicon", "HSE06": 12.1, "DD-r²SCAN": 11.5, "r²SCAN": 11.3}, {"member": "wurtzite GaN", "HSE06": 25.7, "DD-r²SCAN": 25.1, "r²SCAN": 25.9}, {"member": "zinc-blende GaAs", "HSE06": 39.8, "DD-r²SCAN": 38.9, "r²SCAN": 38.7}, {"member": "zinc-blende GaP", "HSE06": 16.0, "DD-r²SCAN": 16.0, "r²SCAN": 16.1}, {"member": "β-Ga2O3", "HSE06": 27.0, "DD-r²SCAN": 25.9, "r²SCAN": 26.8}], "agreement": {"margin": 0.7, "all methods": {"on_each_member's_sign": {"agree": 6, "disagree": 0}, "on_each_pair's_order": {"agree": 15, "disagree": 0}}, "DD-r²SCAN against HSE06": {"on_each_member's_sign": {"agree": 6, "disagree": 0}, "on_each_pair's_order": {"agree": 15, "disagree": 0}, "mean_difference": -0.783, "mean_absolute_difference_as_percent_of_the_mean_size": 3.1, "mean_absolute_difference_in_changes_between_members_as_percent_of_their_mean_size": 5.1}, "r²SCAN against HSE06": {"on_each_member's_sign": {"agree": 6, "disagree": 0}, "on_each_pair's_order": {"agree": 15, "disagree": 0}, "mean_difference": -0.467, "mean_absolute_difference_as_percent_of_the_mean_size": 2.3, "mean_absolute_difference_in_changes_between_members_as_percent_of_their_mean_size": 5.8}}}]}